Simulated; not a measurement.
{"formula": "La2Ru3Si5", "space_group": "P4/mnc", "property": "Bader charges", "method": {"name": "r²SCAN, with Bader's analysis of the density", "program": "our DFT code", "known_error": "In our tests on over 100 crystals, our DFT code's and VASP's mean charges of an element differed by 0.01 e in the median, and by about 0.3 e at most, in perchlorates, where our DFT code's match a calculation with all the electrons."}, "notes": ["Sites are numbered by element in the order of the structure's list, and are given only where an element's atoms differ by 0.05 e or more.", "A Bader charge is not an oxidation state: in a salt it's usually smaller, and in an alloy it also counts how the atoms share the space.", "Our own script averages the atoms' charges, and gives any maximum of the density on a bond between two like atoms of a non-metal or metalloid to those atoms.", "Electrons between the atoms, as in an electride, count as an atom's unless the density has a maximum there."], "caution": "The crystal's structure or ground state is in some doubt; see the notes after the results.", "structure": {"cell": {"a": 10.855, "c": 5.888}, "sites": [["La", "8h", 0.0717, 0.2324, 0], ["Ru", "4d", 0, 0.5, 0.25], ["Ru", "8h", 0.3515, 0.625, 0], ["Si", "4e", 0, 0, 0.2905], ["Si", "8g", 0.1711, 0.6711, 0.25], ["Si", "8h", 0.1776, 0.4811, 0]], "relaxed_in": "r²SCAN", "starting_structure": "a guess, made by putting other elements into another crystal's structure, and relaxing or resizing it with learned potentials"}, "values": {"mean_charges_e": {"La": 1.44, "Ru": -0.88, "Si": -0.05}, "charges_of_unlike_sites_e": {"Si1": -0.1, "Si2": -0.22, "Si3": 0.15}, "mean_basin_volumes_Å3": {"La": 20.3, "Ru": 18.5, "Si": 15.4}}, "ground_state": {"method": "r²SCAN", "program": "our DFT code", "energy_above_hull_meV_per_atom": 0, "magnetic_order": "none"}, "notes_on_the_results": {"notes": ["The remaining notes are on the crystal's structure and ground state.", "Learned potentials relaxed some other structures of this formula and put them higher, and DFT didn't calculate them, so one may still be lower."]}, "run_times": {"this_property": ["Our DFT code, r²SCAN single point with Bader charges (40 atoms, 160 k-points): 67 s on 16 vCPUs (Intel Xeon)."]}}